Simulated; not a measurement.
{"property": "local vibrational modes of a defect", "host": "monoclinic HfO₂", "formula": "HfO2", "defect": "La on a site of Hf paired with an interstitial H", "symbol": "La_Hf–H_i", "charge": "+1", "space_group_of_the_host": "P2_1/c", "series": ["Local modes of an interstitial H paired with another defect, in monoclinic HfO₂", "Local modes of La_Hf–H_i in monoclinic HfO₂, by charge", "Local modes of La_Hf–H_i(+1) across hosts"], "method": "Every value is calculated by DFT, and not measured, in the plane-wave PAW program VASP 6.6.1, and is in the meta-GGA r²SCAN unless it's under another method's name. The cell has 96 sites, on the lattice of r²SCAN in our DFT code, with one mean-value k-point, a cutoff of 500 eV and the PAW files H_GW, Hf_sv_GW, La_GW and O_GW_new. Its charge has a uniform background, and its forces no correction for that. Each run began with a rough one in PBEsol, from neutral atoms, whose mismatch in charge can set off a BRMIX warning there. The form and spin that it starts from were the lowest at this charge in HSE06, in a search of many sites, shapes and spins in our DFT code, on an earlier build, in which this charge is stable for some Fermi levels. That leaves out states whose carrier spreads into the host's bands. Such a search misses a lower form in about 4% of cases. r²SCAN relaxed that start, and moved the light atom (H#1) by ±0.02 Å along three axes. The other force constants began as the perfect supercell's in r²SCAN, with guessed springs for new bonds. Those that a local mode needs were then calculated, by further moves along it, until at least 95% of it lay along calculated moves. That analysis is by our own code. To compare methods, the screened hybrid HSE06 and the GGAs PBEsol and RPBE were each set to relax the defect in that cell, and to move it there along the highest of those modes, up to three (only the highest of a degenerate set), allowing for a small change in their shape. All keep that one lattice. Each method's own would change its values. A stretch's anharmonic levels solve Schrödinger's equation on r²SCAN's curve along that mode alone. That leaves out its coupling to bends, rotation and the neighbours' own motion, which matters most for H between two atoms or in a strong hydrogen bond. There is no dispersion term, spin–orbit coupling, temperature or zero-point expansion of the lattice.", "lab_check": "For modes of H, r²SCAN passed a check against 43 measured lines, mostly stretches, in Si, Ge, III–V and II–VI compounds and oxides. Taking the anharmonic fundamental where one is given, it was 3.3% off on average and 12% at worst, and its changes between defects in one host were 15% off, with the right sign in all 61 that were over 3%. Ten of those stretches have only a harmonic value, which was 5% too high on average. With the same anharmonic shifts, HSE06 was about 4% off (mostly too high), PBEsol 6% (mostly too low) and RPBE 3%. Over both H and heavier atoms, 45 isotope shifts were 4.6% off. Most of the measured lines were read in abstracts, reviews and tables, and no mode in a gap of the host's bands was among them.", "known_error": "In 95 defects in oxides, nitrides and other crystals with wide gaps, a cell of about twice this size changed local modes by 0.5% on average and 2.6% at most, but for one that relaxed otherwise. A 2×2×2 k-mesh changed those of about 120 defects by 0.2% on average and 3% at most. Harder PAW files at 950 eV changed 115 defects' modes by 0.5% on average and 7% at most. Moving every atom changed three defects' by at most 0.2%. A mode near a band's edge can count as local in one cell and not in another, and one can be missed if it's weakly localised, above all in a gap, or if it lies mostly on a displaced neighbour. Under 1,000 cm⁻¹ HSE06's values, which come from its forces, are now and then rough. ", "definitions": "A local mode here lies outside the perfect crystal's phonon bands (over 1% above their top, or in a gap and 2.5% clear of them), and has at least 30% of its kinetic energy on the light atoms and their neighbours. The defect's other atoms may have modes of their own, which are given apart, and only where they were calculated and lie over 2% above the bands. The point group is that of the atoms within about 3 Å of the defect, to 0.05 Å. Modes that it makes degenerate are given as one, at their mean, since the cell's shape and its k-points can split them, and can lower the point group too. Wavenumbers are harmonic unless they're called anharmonic, and are for each element's commonest isotope. Whether a mode shows in infrared absorption or Raman scattering isn't calculated. A light atom's force constants and own wavenumbers are with every other atom held, along its three principal axes, and aren't lines of a spectrum. Its quartiles are those of the wavenumbers among which its kinetic energy along that axis is shared once all atoms move. Inside the host's bands these are rough, since they rest mostly on the perfect crystal's force constants, and are no sharp lines. A small v is a vacancy.", "notes": ["In the search this charge was not stable in r²SCAN, so it may not occur in equilibrium.", "HSE06 gave no result. Its run didn't finish.", "PBEsol has no values, as by our test it relaxed to another structure, or put the unpaired electrons elsewhere."], "structure_in_r²SCAN": {"shape": "One La lies on a 7-fold site of Hf, with 7 O at 2.29 to 2.46 Å and 1 H at 2.86 Å. One H lies between the sites, with 1 O at 0.98 Å. Those two atoms are 2.86 Å apart.", "point_group": "C1", "atoms_Å": {"H#1": "0.000 0.000 0.000", "O#2": "0.364 -0.753 -0.505", "Hf#3": "2.301 0.079 -0.330", "La#4": "-0.667 -2.780 0.052", "O#5": "0.966 1.515 0.374", "O#6": "3.333 -4.082 1.351", "O#7": "1.440 -3.615 0.438"}, "largest_force_left_eV/Å": 0.008}, "electrons_in_r²SCAN": {"net_spin_μB": 1, "moments_in_the_atoms'_spheres_μB": {"O#6": 0.38, "O#7": 0.39}, "least_gap_within_one_spin_at_the_k_point_eV": 0.68, "energies_of_other_net_spins_above_it_unrelaxed_eV": {"3 μB": 4.8}}, "top_of_the_host's_phonon_bands_in_r²SCAN": "820 cm⁻¹, from the force constants of a perfect cell of 144 sites. Those lack the long-range field of the longest longitudinal optical waves, which may lie higher, or in a gap. Without that field a gap among the optical bands can also close, and a mode in it then isn't listed.", "local_modes": [{"r²SCAN_wavenumber_cm⁻¹": 3498, "degeneracy": 1, "lies": "326% above the host's phonon bands", "motion": "It mainly stretches O#2–H#1.", "shares_of_its_kinetic_energy": {"H#1": 0.94, "O#2": 0.06}, "moves_for_a_longest_of_1": {"H#1": "-0.42 0.75 0.52", "O#2": "0.02 -0.05 -0.03"}, "changes_of_bonds_with_those_moves": {"H#1–O#2": 1.06, "H#1–Hf#3": 0.46, "H#1–La#4": 0.62}, "isotopes_in_r²SCAN": [{"change": "D in place of H at H#1", "wavenumber_cm⁻¹": 2542, "shift_cm⁻¹": -955.7, "ratio_of_H's_to_D's": 1.376}, {"change": "¹⁸O in place of ¹⁶O at O#2", "wavenumber_cm⁻¹": 3487, "shift_cm⁻¹": -10.7}], "anharmonic_in_r²SCAN": {"fundamental_cm⁻¹": "not given, as the stretch pulls on the neighbours too hard for one coordinate to describe it, which makes its harmonic value rough too", "change_in_O#2–H#1_in_Å_and_energy_in_eV": ["-0.256 2.893", "-0.128 0.490", "0.000 0.000", "0.128 0.259", "0.256 0.778", "0.384 1.330", "0.513 1.824"]}, "by_method_cm⁻¹": {"r²SCAN": 3498, "RPBE": 3427}, "methods'_range_as_%_of_their_mean": 2.1}, {"r²SCAN_wavenumber_cm⁻¹": 874, "degeneracy": 1, "lies": "6% above the host's phonon bands", "motion": "H#1 moves across its bond to O#2: a bend, or wag.", "shares_of_its_kinetic_energy": {"H#1": 0.83, "O#2": 0.07}, "moves_for_a_longest_of_1": {"H#1": "-0.89 -0.18 -0.42", "O#2": "0.05 0.04 0.04"}, "changes_of_bonds_with_those_moves": {"H#1–Hf#3": 0.83, "H#1–La#4": -0.37}, "isotopes_in_r²SCAN": [{"change": "D in place of H at H#1", "no_value": "It then mixes with other modes, or no longer counts as local."}, {"change": "¹⁸O in place of ¹⁶O at O#2", "wavenumber_cm⁻¹": 870, "shift_cm⁻¹": -3.3}], "by_method_cm⁻¹": {"r²SCAN": 874, "RPBE": 833}, "methods'_range_as_%_of_their_mean": 4.7}], "light_atoms_in_r²SCAN": [{"atom": "H#1", "neighbours_Å": {"O#2": 0.977, "Hf#3": 2.326, "La#4": 2.859}, "nearest_N_O_or_F_that_it_faces": "O#5, at 1.84 Å from it and 2.51 Å from O#2, with an angle of 123° at the H", "principal_axes": [{"axis": "-0.42 0.75 0.52", "force_constant_eV/Å²": 42.9, "own_wavenumber_cm⁻¹": 3401, "quartiles_cm⁻¹": [3500, 3500, 3500]}, {"axis": "0.87 0.17 0.46", "force_constant_eV/Å²": 2.59, "own_wavenumber_cm⁻¹": 836, "quartiles_cm⁻¹": [870, 870, 870]}, {"axis": "-0.25 -0.64 0.72", "force_constant_eV/Å²": 1.84, "own_wavenumber_cm⁻¹": 705, "quartiles_cm⁻¹": [650, 750, 750]}], "harmonic_zero_point_energy_saved_by_D_meV": 87}], "bonds_by_method_Å": {"H#1–O#2": {"r²SCAN": 0.977, "RPBE": 0.982}, "H#1···O#5": {"r²SCAN": 1.835, "RPBE": 1.832}}, "host_crystal": {"primitive_cell_Å": ["5.1136 0.0000 -0.0068", "0.0000 5.1816 0.0000", "-0.8647 0.0000 5.2237"], "supercell_matrices": {"96 sites": [[0, 0, -2], [2, 0, 1], [-1, -2, 0]]}}, "run_times": ["r²SCAN relaxation, force constants and local modes, in VASP, in the small cell (97 atoms): 3,297 s on 32 vCPUs (AMD EPYC).", "another method's or cell's relaxation and displacements, in VASP, with no result as it passed its time limit: 43,204 s on 32 vCPUs (Intel Xeon).", "another method's or cell's relaxation and displacements, in VASP, with no result as it passed its time limit: 43,204 s on 60 vCPUs (AMD EPYC).", "PBEsol relaxation and displacements, in VASP, in the small cell (97 atoms): 1,902 s on 32 vCPUs (Intel Xeon).", "RPBE relaxation and displacements, in VASP, in the small cell (97 atoms): 1,756 s on 32 vCPUs (AMD EPYC).", "r²SCAN single point at another spin, in VASP, in the small cell (97 atoms): 223 s on 32 vCPUs (Intel Xeon)."]}